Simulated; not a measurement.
{"series": "Diffusion of Sn along the Σ7 (21-30)[0001] symmetric tilt boundary of metals", "what_changes": "the host", "about": "These values are gathered from the members' own records, and the series may have further members that aren't given here. A pair of members is compared in the methods that have both. The methods disagree on it if two put it in opposite orders, each by more than any stated margin, and it's otherwise too close to tell if one is within that margin. Signs are counted likewise. A percentage is null where the mean size is within the margin. Agreement between methods doesn't show that they're right.", "quantities": [{"quantity": "activation energy in the easiest direction, in eV", "methods_and_checks": [{"for": ["Co (hcp)"], "about": "Each activation energy counts from the lowest state in its own cell, so a boundary that binds the mover can have a higher one than the crystal and still carry more. H, B, C, N and O were made to travel only as interstitials. This sort missed its lab check, of activation energies in metals. Differences between guests in one metal were off by 0.41 eV, or 148% of their measured size. Differences between metals' self-diffusion were off by 0.50 eV, or 54% of their measured size. Most guests' measurements are of the triple product, which includes segregation, and were compared with the route's top over the guest in the perfect crystal. The median of three of our higher-energy boundaries stood for a polycrystal. Each was taken in its easiest direction, though a real polycrystal needs the harder ones too."}, {"for": ["Ru (hcp)"], "about": "r²SCAN forms and saddles in the DFT code, from a learned potential's search, with the other methods as single points on those structures, scaled to their own lattices. They're at 0 K, with one defect in a small periodic cell. Each activation energy counts from the lowest state in its own cell, so a boundary that binds the mover can have a higher one than the crystal and still carry more. H, B, C, N and O were made to travel only as interstitials. This sort missed its lab check, of activation energies in metals. Differences between guests in one metal were off by 0.41 eV, or 148% of their measured size. Differences between metals' self-diffusion were off by 0.50 eV, or 54% of their measured size. Most guests' measurements are of the triple product, which includes segregation, and were compared with the route's top over the guest in the perfect crystal. The median of three of our higher-energy boundaries stood for a polycrystal. Each was taken in its easiest direction, though a real polycrystal needs the harder ones too."}], "members": [{"member": "Co (hcp)"}, {"member": "Ru (hcp)", "note": "For Sn as an interstitial, or on a site beside an interstitial Ru atom, at the boundary: in this narrow cell it can travel through its periodic image, by a closed row of displaced atoms or by leaving a part of itself behind, which is no lone defect's route. Such forms, and the hops whose proposed paths do so, were set aside. ", "r²SCAN": 3.36, "PBEsol": 3.58, "RPBE": 3.15}]}, {"quantity": "segregation energy of the lowest state, in eV (negative where it's bound)", "methods_and_checks": [{"for": ["Co (hcp)"], "about": "Each activation energy counts from the lowest state in its own cell, so a boundary that binds the mover can have a higher one than the crystal and still carry more. H, B, C, N and O were made to travel only as interstitials. This sort missed its lab check, of activation energies in metals. Differences between guests in one metal were off by 0.41 eV, or 148% of their measured size. Differences between metals' self-diffusion were off by 0.50 eV, or 54% of their measured size. Most guests' measurements are of the triple product, which includes segregation, and were compared with the route's top over the guest in the perfect crystal. The median of three of our higher-energy boundaries stood for a polycrystal. Each was taken in its easiest direction, though a real polycrystal needs the harder ones too."}, {"for": ["Ru (hcp)"], "about": "r²SCAN forms and saddles in the DFT code, from a learned potential's search, with the other methods as single points on those structures, scaled to their own lattices. They're at 0 K, with one defect in a small periodic cell. Each activation energy counts from the lowest state in its own cell, so a boundary that binds the mover can have a higher one than the crystal and still carry more. H, B, C, N and O were made to travel only as interstitials. This sort missed its lab check, of activation energies in metals. Differences between guests in one metal were off by 0.41 eV, or 148% of their measured size. Differences between metals' self-diffusion were off by 0.50 eV, or 54% of their measured size. Most guests' measurements are of the triple product, which includes segregation, and were compared with the route's top over the guest in the perfect crystal. The median of three of our higher-energy boundaries stood for a polycrystal. Each was taken in its easiest direction, though a real polycrystal needs the harder ones too."}], "members": [{"member": "Co (hcp)"}, {"member": "Ru (hcp)", "note": "For Sn as an interstitial, or on a site beside an interstitial Ru atom, at the boundary: in this narrow cell it can travel through its periodic image, by a closed row of displaced atoms or by leaving a part of itself behind, which is no lone defect's route. Such forms, and the hops whose proposed paths do so, were set aside. ", "r²SCAN": -1.56, "PBEsol": -1.64, "RPBE": -1.5}]}, {"quantity": "activation energy in the easiest direction less the perfect crystal's, in eV", "methods_and_checks": [{"for": ["Co (hcp)"], "about": "Each activation energy counts from the lowest state in its own cell, so a boundary that binds the mover can have a higher one than the crystal and still carry more. H, B, C, N and O were made to travel only as interstitials. This sort missed its lab check, of activation energies in metals. Differences between guests in one metal were off by 0.41 eV, or 148% of their measured size. Differences between metals' self-diffusion were off by 0.50 eV, or 54% of their measured size. Most guests' measurements are of the triple product, which includes segregation, and were compared with the route's top over the guest in the perfect crystal. The median of three of our higher-energy boundaries stood for a polycrystal. Each was taken in its easiest direction, though a real polycrystal needs the harder ones too."}, {"for": ["Ru (hcp)"], "about": "r²SCAN forms and saddles in the DFT code, from a learned potential's search, with the other methods as single points on those structures, scaled to their own lattices. They're at 0 K, with one defect in a small periodic cell. Each activation energy counts from the lowest state in its own cell, so a boundary that binds the mover can have a higher one than the crystal and still carry more. H, B, C, N and O were made to travel only as interstitials. This sort missed its lab check, of activation energies in metals. Differences between guests in one metal were off by 0.41 eV, or 148% of their measured size. Differences between metals' self-diffusion were off by 0.50 eV, or 54% of their measured size. Most guests' measurements are of the triple product, which includes segregation, and were compared with the route's top over the guest in the perfect crystal. The median of three of our higher-energy boundaries stood for a polycrystal. Each was taken in its easiest direction, though a real polycrystal needs the harder ones too."}], "members": [{"member": "Co (hcp)"}, {"member": "Ru (hcp)", "note": "For Sn as an interstitial, or on a site beside an interstitial Ru atom, at the boundary: in this narrow cell it can travel through its periodic image, by a closed row of displaced atoms or by leaving a part of itself behind, which is no lone defect's route. Such forms, and the hops whose proposed paths do so, were set aside. ", "r²SCAN": -1.43, "PBEsol": -1.48, "RPBE": -1.29}]}, {"quantity": "activation energy of that mover's dilute flux in the easiest direction less the perfect crystal's, in eV (with the segregation energy counted)", "methods_and_checks": [{"for": ["Co (hcp)"], "about": "Each activation energy counts from the lowest state in its own cell, so a boundary that binds the mover can have a higher one than the crystal and still carry more. H, B, C, N and O were made to travel only as interstitials. This sort missed its lab check, of activation energies in metals. Differences between guests in one metal were off by 0.41 eV, or 148% of their measured size. Differences between metals' self-diffusion were off by 0.50 eV, or 54% of their measured size. Most guests' measurements are of the triple product, which includes segregation, and were compared with the route's top over the guest in the perfect crystal. The median of three of our higher-energy boundaries stood for a polycrystal. Each was taken in its easiest direction, though a real polycrystal needs the harder ones too."}, {"for": ["Ru (hcp)"], "about": "r²SCAN forms and saddles in the DFT code, from a learned potential's search, with the other methods as single points on those structures, scaled to their own lattices. They're at 0 K, with one defect in a small periodic cell. Each activation energy counts from the lowest state in its own cell, so a boundary that binds the mover can have a higher one than the crystal and still carry more. H, B, C, N and O were made to travel only as interstitials. This sort missed its lab check, of activation energies in metals. Differences between guests in one metal were off by 0.41 eV, or 148% of their measured size. Differences between metals' self-diffusion were off by 0.50 eV, or 54% of their measured size. Most guests' measurements are of the triple product, which includes segregation, and were compared with the route's top over the guest in the perfect crystal. The median of three of our higher-energy boundaries stood for a polycrystal. Each was taken in its easiest direction, though a real polycrystal needs the harder ones too."}], "members": [{"member": "Co (hcp)"}, {"member": "Ru (hcp)", "note": "For Sn as an interstitial, or on a site beside an interstitial Ru atom, at the boundary: in this narrow cell it can travel through its periodic image, by a closed row of displaced atoms or by leaving a part of itself behind, which is no lone defect's route. Such forms, and the hops whose proposed paths do so, were set aside. ", "r²SCAN": -2.99, "PBEsol": -3.13, "RPBE": -2.8}]}]}